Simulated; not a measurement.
{"film": "amorphous InGaZnO₄ (cooled at 270 K/ps)", "defect": "an oxygen vacancy", "series": "Oxygen vacancies in amorphous InGaZnO₄ (cooled at 270 K/ps), from site to site", "method": "Plane-wave PAW DFT in our DFT code, at the one k-point (¼, ¼, ¼) and at the film's own fixed lattice. r²SCAN found the structures, with the middle of a smooth cutoff at 330 eV in the searches and then at 540 eV. HSE06, DD-PBE0 and HISS are single points at those structures, at 510 eV. DD-PBE0 has 1/ε∞ = 0.279 of exact exchange, by the film's calculated ε∞, and HISS is a double range-separated hybrid. An even number of electrons was relaxed without spin, and then tested for a lower magnetic state in r²SCAN, but in the hybrids only at saddles with a narrow gap. \"HSE06, relaxed\" is no single point, but has each structure converged again in HSE06. At each charge DFT relaxed starting structures about the site, and for a full shell that stayed there a learned potential proposed more. The lowest form at the site was taken, which needn't be the lowest in the cell. Where hops were searched, it then settled, step by step, into any lower minimum that it reaches with its electrons kept, either over less than 0.2 eV or, if that minimum is no hop away, by a way no higher than its lowest hop. Values are for the settled form unless they say otherwise. A vacancy lies at that O site of the perfect film which is left over when all O are matched to those by the least movement, so it can move while trapped electrons stay on some of the same metals. An ionised one often settles at another site, and its main level then includes that move. Annealing, which wasn't done, would let an ionised one find lower sites and the glass close up further about it, and so raise its levels. A hop moves an O or H by over 1.5 Å to another site, or changes what an H is bonded to. It keeps any trapped electrons at every minimum and saddle on its way, and in r²SCAN has a barrier back of at least 0.15 eV. Its barrier is r²SCAN's highest saddle over the start, with no zero-point energy or correction for images. Where it has several, those within 0.1 eV of that one were tested too, and some lower ones, as where its prefactor is large. Its rate adds the waiting time over any of them that lengthens the wait by a quarter or more in some method. An untested one may still be the slowest. A rate is along that one way, and counts no time in any minimum but the start. A hop's end may fall further. A single hop may be undone, so these aren't the activation energies of diffusion. Climbing-image nudged elastic bands (NEBs) ran towards the likeliest neighbouring minima. A saddle was sought at each hump, and any that converged was relaxed down both sides, until saddles, or NEBs with no hump, joined the two ends, or a few rounds had run. The lowest hops found are given, with each sort of end in turn. Rates are from harmonic transition-state theory with quantum modes and no thermal expansion, times Skodje and Truhlar's tunnelling factor for a parabolic barrier. A prefactor is one saddle's rate divided by exp(−barrier/kT), so it includes the zero-point energy, which the barrier leaves out. Every method's rate has r²SCAN's prefactor, in which any other mode within 15 cm⁻¹ of zero counts as 15. The modes are the whole cell's, at the lower cutoff. Structures and charges are r²SCAN's. In, Ga and Zn count as bonded to O within 2.65, 2.35 and 2.5 Å, and to H within 2.45, 2.2 and 2.25. A bond to O is broken or made if it passes that by 0.15 Å on both sides. Coordinates are in Å from the O, the vacant site, the H or the middle of two H.", "film's_making": "The film is modelled by 8 cubic, periodic and stoichiometric cells of 168 atoms, with no surface and no hydrogen of their own. A learned potential cooled each from a melt, at 270 K/ps from 1,900 to 700 K, at no pressure. r²SCAN relaxed the cells to zero pressure, though a cube keeps a shear stress of about 1 GPa, and aged them: it put a vacancy (neutral, and +2) or a proton at each O, or a hydride beside each metal atom, relaxed, undid that and relaxed again, and kept any form that was over 0.04 eV lower with no O–O or metal–metal bond. A wider search can still find lower ones. A sputtered or ALD film isn't made so, and its structure may differ.", "known_errors": "At 34 sites r²SCAN's search was repeated with twice the effort and another seed. Of their 50 lowest barriers, 37 stayed within 0.05 eV. The rest moved by a median of 24%, and three several-fold, mostly as the defect began in another form. At the full cutoff and with opposite finite differences, 12 hops' r²SCAN prefactors moved by 0.08 of a decade (root mean square; 20%), but the harmonic approximation itself wasn't tested. Converged again in cells eight times as large, in r²SCAN at the lower cutoff, 61 barriers moved by 0.10 eV (root mean square; 12% of their mean), and most where the defect rearranges the film widely. Nine more had saddles whose filled level lay over r²SCAN's conduction edge or within 0.3 eV of it, and at least four of those ionised. Even with their electrons kept at the defect, the nine fell by 25% on average (17% in HSE06 at those structures), and two by over 75%. At the same structures, 31 r²SCAN barriers differed in VASP by 0.05 eV (root mean square; 6%). Against the RPA at the same structures, 36 barriers of defects with H were on average 12% lower in r²SCAN, and 7 to 8% in HSE06 and DD-PBE0, while HISS's scattered by 12%. For 24 of bare vacancies, the root mean square difference was 5% in HSE06 and DD-PBE0, 10% in r²SCAN and 14% in HISS. ", "lab_check": "We found no measured barrier or rate that is known to be this defect's, so these values are unchecked. Models of films' anneals and transistors' drift that were built on like calculations have missed their tests against measurements.", "cell": {"atoms": "In24 Ga24 Zn24 O96", "side_Å": 12.9, "film's_density_g/cm³": 5.75}, "site": "cell 7, site 145 (In2GaZn), an O that was chosen at random, apart from its cell's others", "charges": [{"charge": "+2", "start": {"vacant_O_site_in_the_perfect_film": {"its_metals_(and_how_many_O_each_has)": "Ga at 1.88 Å (4 O), In at 2.08 Å (5 O), Zn at 2.28 Å (5 O), In at 2.36 Å (6 O)", "Bader_charge_e": -1.3, "electron's_potential_energy_over_the_mean_at_O_eV": -0.34}}, "search": "12 relaxations at neighbouring places, 22 NEBs and 19 saddles", "hops": [{"hop": "the vacancy moves", "saddles_on_the_way": 1, "film's_change": {"furthest_move": "O by 1.58 Å", "move_over_0.5_Å": "3 O", "bonds_broken": "1 In–O, 1 Ga–O and 1 Zn–O", "bonds_made": "3 In–O"}, "saddle": {"its_unstable_mode_moves_most": "O", "moving_O's_metals": "Ga at 1.89 Å (4 O), Zn at 1.92 Å (4 O), In at 2.11 Å (6 O)", "atoms_within_3.5_Å_of_the_moving_O_xyz": "O 0.00 0.00 0.00; Ga 0.54 1.55 0.93; Zn 1.24 -0.88 -1.18; In -2.04 0.43 0.32; O 0.60 0.74 2.54; O -0.85 2.63 0.52; O 0.79 0.32 -2.84; Ga -0.73 1.34 -2.58; In 1.22 -1.17 2.60; O 0.48 -2.61 -1.67; O -2.42 1.04 -1.80; O 2.26 2.12 0.79; O 3.05 0.25 -1.06; O -3.07 -1.41 0.08; O -2.31 0.61 2.50", "imaginary_wavenumber_cm⁻¹": 111}, "end": {"metals_about_the_emptied_site": "InGaZn"}, "end_over_the_start_eV": {"r²SCAN": 0.32, "HSE06": 0.36, "DD-PBE0": 0.38, "HISS": 0.43, "HSE06, relaxed": 0.37}, "barrier_eV": {"r²SCAN": 0.74, "HSE06": 0.79, "DD-PBE0": 0.8, "HISS": 0.83, "HSE06, relaxed": 0.79}, "barrier's_range_across_methods": {"eV": 0.08, "percent_of_their_mean": 11}, "zero-point_change_eV": 0.0, "rates": {"100 °C": {"prefactor_THz": 9.9, "log10_of_the_rate_per_second": {"r²SCAN": 3.0, "HSE06": 2.3, "DD-PBE0": 2.2, "HISS": 1.8, "HSE06, relaxed": 2.4}, "range_in_decades": 1.1}, "250 °C": {"prefactor_THz": 10.0, "log10_of_the_rate_per_second": {"r²SCAN": 5.9, "HSE06": 5.4, "DD-PBE0": 5.3, "HISS": 5.1, "HSE06, relaxed": 5.4}, "range_in_decades": 0.8}, "400 °C": {"prefactor_THz": 10.0, "log10_of_the_rate_per_second": {"r²SCAN": 7.5, "HSE06": 7.1, "DD-PBE0": 7.0, "HISS": 6.8, "HSE06, relaxed": 7.1}, "range_in_decades": 0.6}}}, {"hop": "the vacancy moves", "saddles_on_the_way": 4, "at_the_highest": "a rearrangement on the way", "film's_change": {"furthest_move": "O by 2.26 Å", "move_over_0.5_Å": "4 O, 2 Ga and 1 Zn", "bonds_broken": "2 In–O, 3 Ga–O and 2 Zn–O", "bonds_made": "1 In–O, 2 Ga–O and 3 Zn–O"}, "saddle": {"its_unstable_mode_moves_most": "Ga", "moving_O's_metals": "Zn at 1.99 Å (5 O), In at 2.01 Å (4 O), In at 2.26 Å (5 O)", "atoms_within_3.5_Å_of_the_moving_O_xyz": "O 0.00 0.00 0.00; Zn 0.97 0.51 -1.66; In 1.05 -0.25 1.70; In -1.87 1.27 -0.18; O -0.35 2.24 -1.29; O 0.45 -1.32 -2.39; Ga 0.22 -2.68 -1.23; O -0.42 -0.18 3.14; O -3.20 -0.27 -0.65; O -2.27 1.70 1.89", "imaginary_wavenumber_cm⁻¹": 84}, "end": {"metals_about_the_emptied_site": "In3Ga"}, "end_over_the_start_eV": {"r²SCAN": 0.29, "HSE06": 0.18, "DD-PBE0": 0.19, "HISS": 0.18, "HSE06, relaxed": 0.19}, "barrier_eV": {"r²SCAN": 0.96, "HSE06": 0.89, "DD-PBE0": 0.91, "HISS": 0.92, "HSE06, relaxed": 0.9}, "barrier's_range_across_methods": {"eV": 0.07, "percent_of_their_mean": 8}, "zero-point_change_eV": -0.04, "rates": {"100 °C": {"prefactor_THz": 28.0, "log10_of_the_rate_per_second": {"r²SCAN": 0.4, "HSE06": 1.4, "DD-PBE0": 1.2, "HISS": 1.0, "HSE06, relaxed": 1.2}, "range_in_decades": 1.0}, "250 °C": {"prefactor_THz": 27.0, "log10_of_the_rate_per_second": {"r²SCAN": 4.2, "HSE06": 4.8, "DD-PBE0": 4.7, "HISS": 4.5, "HSE06, relaxed": 4.7}, "range_in_decades": 0.7}, "400 °C": {"prefactor_THz": 27.0, "log10_of_the_rate_per_second": {"r²SCAN": 6.2, "HSE06": 6.8, "DD-PBE0": 6.6, "HISS": 6.5, "HSE06, relaxed": 6.7}, "range_in_decades": 0.5}}}, {"hop": "the vacancy moves", "saddles_on_the_way": 2, "film's_change": {"furthest_move": "O by 2.18 Å", "move_over_0.5_Å": "6 O and 1 In", "bonds_broken": "2 In–O and 2 Ga–O", "bonds_made": "1 In–O, 1 Ga–O and 2 Zn–O"}, "saddle": {"its_unstable_mode_moves_most": "O", "moving_O's_metals": "Ga at 2.02 Å (4 O), In at 2.16 Å (5 O), In at 2.25 Å (6 O)", "atoms_within_3.5_Å_of_the_moving_O_xyz": "O 0.00 0.00 0.00; Ga 1.52 0.86 -1.01; In 0.74 -0.37 2.00; In -0.44 -0.87 -2.03; Ga -2.46 0.26 0.00; O -2.04 0.52 -1.69; O 1.68 -1.60 -1.51; O 1.32 1.69 1.97; O 0.99 2.60 -1.00; O 0.91 0.60 -2.77; O 1.02 -2.37 1.60; O -0.90 0.32 3.07; In 2.50 -2.43 0.16", "imaginary_wavenumber_cm⁻¹": 114}, "end": {"metals_about_the_emptied_site": "In2Ga"}, "end_over_the_start_eV": {"r²SCAN": 0.82, "HSE06": 0.83, "DD-PBE0": 0.85, "HISS": 0.91, "HSE06, relaxed": 0.84}, "barrier_eV": {"r²SCAN": 1.22, "HSE06": 1.27, "DD-PBE0": 1.32, "HISS": 1.48, "HSE06, relaxed": 1.28}, "barrier's_range_across_methods": {"eV": 0.26, "percent_of_their_mean": 20}, "zero-point_change_eV": -0.09, "rates": {"100 °C": {"prefactor_THz": 750.0, "log10_of_the_rate_per_second": {"r²SCAN": -1.6, "HSE06": -2.3, "DD-PBE0": -2.9, "HISS": -5.1, "HSE06, relaxed": -2.4}, "range_in_decades": 3.5}, "250 °C": {"prefactor_THz": 550.0, "log10_of_the_rate_per_second": {"r²SCAN": 3.0, "HSE06": 2.5, "DD-PBE0": 2.1, "HISS": 0.5, "HSE06, relaxed": 2.4}, "range_in_decades": 2.5}, "400 °C": {"prefactor_THz": 470.0, "log10_of_the_rate_per_second": {"r²SCAN": 5.6, "HSE06": 5.2, "DD-PBE0": 4.8, "HISS": 3.6, "HSE06, relaxed": 5.1}, "range_in_decades": 2.0}}}]}, {"charge": "0", "start": {"vacant_O_site_in_the_perfect_film": {"its_metals_(and_how_many_O_each_has)": "Ga at 1.88 Å (4 O), In at 2.08 Å (5 O), Zn at 2.28 Å (5 O), In at 2.36 Å (6 O)", "Bader_charge_e": -1.3, "electron's_potential_energy_over_the_mean_at_O_eV": -0.34}, "trapped_electrons": {"of_the_highest_filled_level": "In with 4 O has 23% (and gains 0.68 e), Zn with 4 O has 20% (and gains 0.42 e)", "closest_of_those_metals": "In–Zn at 2.60 Å, against 3.55 in the perfect film"}}, "search": "13 relaxations at neighbouring places, 21 NEBs and 21 saddles", "ionising": "It can give electrons to the conduction band. In r²SCAN the lowest such way found has its top 1.12 eV over the start. That is only an upper bound, and has no rate, since the band lies well over its true edge at this k-point. That way is lower than any hop that was found at this charge, so in r²SCAN it would probably ionise first.", "hops": [{"hop": "the vacancy moves", "saddles_on_the_way": 2, "film's_change": {"furthest_move": "O by 3.13 Å", "move_over_0.5_Å": "3 O, 2 Ga and 2 Zn", "bonds_broken": "1 In–O, 4 Ga–O and 5 Zn–O", "bonds_made": "3 In–O, 1 Ga–O and 4 Zn–O"}, "saddle": {"its_unstable_mode_moves_most": "O", "moving_O's_metals": "Ga at 1.87 Å (3 O), Ga at 1.96 Å (4 O), In at 2.07 Å (5 O)", "atoms_within_3.5_Å_of_the_moving_O_xyz": "O 0.00 0.00 0.00; Ga -0.64 -1.04 -1.41; Ga 1.85 -0.66 0.07; In 0.06 1.41 1.52; O 1.84 0.07 1.81; O 2.38 0.35 -1.38; O -0.77 0.41 -2.64; Zn 0.06 2.10 -2.16; O -2.49 -1.44 -1.47; O -2.08 -1.34 2.40; O -1.10 3.15 0.95", "imaginary_wavenumber_cm⁻¹": 106}, "end": {"trapped_electrons": {"of_the_highest_filled_level": "Ga with 3 O has 19% (and gains 0.64 e), Ga with 3 O has 16% (and gains 0.59 e)", "closest_of_those_metals": "Ga–Ga at 2.57 Å, against 3.13 in the perfect film"}, "metals_about_the_emptied_site": "Ga2Zn"}, "end_over_the_start_eV": {"r²SCAN": 0.91, "HSE06": 0.92, "DD-PBE0": 0.91, "HISS": 0.84, "HSE06, relaxed": 0.94}, "barrier_eV": {"r²SCAN": 2.34, "HSE06": 2.45, "DD-PBE0": 2.53, "HISS": 2.69, "HSE06, relaxed": 2.49}, "barrier's_range_across_methods": {"eV": 0.35, "percent_of_their_mean": 14}, "zero-point_change_eV": -0.03, "rates": {"100 °C": {"prefactor_THz": 62.0, "log10_of_the_rate_per_second": {"DD-PBE0": -20.4, "HISS": -22.5}, "range_in_decades": 2.1}, "250 °C": {"prefactor_THz": 59.0, "log10_of_the_rate_per_second": {"DD-PBE0": -10.6, "HISS": -12.1}, "range_in_decades": 1.5}, "400 °C": {"prefactor_THz": 58.0, "log10_of_the_rate_per_second": {"DD-PBE0": -5.2, "HISS": -6.4}, "range_in_decades": 1.2}}, "notes": ["At the saddle, in r²SCAN, HSE06 and relaxed HSE06, the highest filled level lies over the conduction edge or within 0.3 eV of it, so in a larger cell the band may take its electrons."]}]}], "note_on_the_runs": "A run of rough relaxations has up to four, with the time of all and the steps of the longest.", "run_times": ["rough r²SCAN relaxations of a search, in our DFT code, 7 runs (167 atoms): 103 to 445 s each on 8 vCPUs (AMD EPYC).", "rough r²SCAN bands, with their saddles and descents, in our DFT code, 43 runs (167 atoms): 106 to 1,696 s each on 8 vCPUs (AMD EPYC, Intel Xeon).", "r²SCAN saddle search and single point, in our DFT code, 5 runs (167 atoms): 207 to 418 s each on 8 vCPUs (AMD EPYC).", "single points in HSE06, DD-PBE0, HISS, with the search for lower states, in our DFT code, 8 runs (167 atoms): 37 to 108 s each on one H200.", "HSE06 saddle search and single point, in our DFT code, 4 runs (167 atoms): 31 to 38 s each on one H200.", "r²SCAN relaxation and single point, in our DFT code, 4 runs (167 atoms): 192 to 244 s each on 8 vCPUs (AMD EPYC).", "HSE06 relaxation and single point, in our DFT code, 4 runs (167 atoms): 22 to 27 s each on one H200.", "the whole cell's rough r²SCAN force constants, by finite differences, in our DFT code, 6 runs (167 atoms): 168 to 213 s each on one H200.", "the whole cell's rough r²SCAN force constants, by finite differences, in our DFT code, 2 runs (167 atoms): 194 s each on one H100.", "single points in r²SCAN, HSE06, DD-PBE0, HISS, with the search for lower states, in our DFT code, 3 runs (167 atoms): 41 to 48 s each on one H100."]}